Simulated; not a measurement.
{"material": "P2₁/c Pt₅Se₄(001) on Amm2 BaTiO₃(010)", "family": "metals on semiconductors and insulators", "design": {"substrate": "BaTiO3 Amm2", "film": "Pt5Se4", "fit": 1}, "method": "One abrupt interface between two stoichiometric slabs in vacuum, at 0 K, with the film strained to the substrate. Indices are on the axes of each space group's standard setting. Each crystal was relaxed beforehand in r²SCAN+rVV10 in VASP. The learned potential PET-MAD ranked its faces and endings, and with D3 chose the arrangement, and but for magnetic metals and some other magnets set the film's thinning and inner displacements and each slab's far face, which DFT holds as they are. r²SCAN+rVV10 in our DFT code (PAW, 480 eV, dipole correction) relaxed up to 6 Å on each side of the interface, and the same atoms of each slab alone, for up to three pairs of endings. The values are those of the pair with the highest work of separation less the cost of its two cuts, which is the potential's less what the bare slabs gain in DFT. Band edges are those of the unstrained bulk crystals in HSE06, plus any spin–orbit shift from r²SCAN in VASP, lined up by the atoms' potentials in each slab's middle, and followed to the interface along any field there.", "check_against_measurements": {"summary": "The barriers were compared with published measurements on 249 pairs, whatever face was measured and with a pair's two barriers related by its measured gap, and were 0.45 eV off for electrons and 0.53 for holes (root mean square), with the largest misses on wide gaps. Their differences between two substrates under one metal beat predicting none, though for electrons only narrowly without the gaps of over 5 eV, but those between two metals on one substrate didn't: they were 0.44 eV off against 0.38, though 70% of those measured at 0.2 eV or more had the right sign. The works were compared with those of 62 pairs, mostly from liquid drops on ceramics or glass and then raised by 28% (the median by which the solid metals' calculated surface energies exceed their liquids' measured surface tensions), and were 0.76 J/m² too high on average, most of all on nitrides, SiC and diamond, and their differences were worse than predicting none (1.04 against 0.54 J/m²). The dipole is unchecked. Where two metals' barriers were calculated to differ by 0.65 eV or more, the measured difference was typically a third of that, so a ranking of metals is the calculation's, and may not hold in real contacts. The 25 electron barriers that were calculated at 0.6 eV or less, with 1.5 eV or more for holes, were 0.5 eV too low on average. About a fifth of the library was added after this comparison: most of its magnets, ordered alloys and semimetals, every crystal of over 24 atoms, and those with Pr, Nd or a noble gas. Eleven electron barriers with those metals, seven of them Cr's, were then 0.77 eV off, or 0.43 without Cr on BN, which was 2.2 eV too low. Three more were stopped unfinished.", "properties": {"electron barrier": {"bar": "missed, with an error in a change of substrate of 0.63 eV, against a bar of 0.40 and 1.31 for predicting no change", "least_change_taken_as_resolved": "0.65 eV"}, "hole barrier": {"bar": "missed, with an error in a change of substrate of 0.80 eV, against a bar of 0.40 and 1.71 for predicting no change", "least_change_taken_as_resolved": "0.8 eV"}}, "failed": {"a barrier's change between two metals on one substrate": "an error of 0.44 eV, against a bar of 0.40 and 0.38 for predicting no change", "work of separation": "an error in a change of 1.04 J/m², against a bar of 0.45 and 0.54 for predicting no change"}}, "known_limit": "Against measurements of liquid metals on crystals with a gap, this method's works of separation did worse than predicting no change. They are those of ideal, clean faces, and can be many times the measured ones, above all on diamond, SiC and nitrides.", "warnings": ["Nothing tests how far the two crystals would react in time, or whether this interface could be grown. Other faces, endings or oxygen contents can give very different values."], "caution": "Some of these results are doubtful; see the notes after them.", "substrate": {"formula": "BaTiO3", "space_group": "Amm2", "lattice_lengths_A": [3.972, 5.668, 5.683], "face": "(010)", "cells_in_the_ending": 1, "outer_planes_before_relaxing": "O, BaTiO at 1.4 Å, O₂ at 2.8 Å (the cut goes through a plane of O₂, and leaves it partly filled, with O)", "on_the_relaxed_bare_face": "each element's outermost atom lies at a depth of 0.0 Å for O, 1.1 Å for Ba and 1.2 Å for Ti", "hse06_gap_eV": 3.52, "r2scan_rvv10_gap_without_spin_orbit_coupling_eV": 2.44, "spin_orbit_coupling_included": true, "bare_ionisation_energy_eV": 6.99, "bare_electron_affinity_eV": 3.48}, "film": {"formula": "Pt5Se4", "space_group": "P2_1/c", "lattice_lengths_A": [6.603, 4.636, 11.174], "face": "(001)", "cells_in_the_ending": 1, "outer_planes_before_relaxing": "Pt, Se₂ at 0.3 Å, Pt₃ at 1.9 Å", "on_the_relaxed_bare_face": "each element's outermost atom lies at a depth of 0.0 Å for Se and 0.0 Å for Pt", "note": "The lattice lengths are the unstrained crystal's, and the bare levels the strained film's.", "bare_work_function_eV": 5.34}, "fit": "3 cells of Pt₅Se₄(001) on 4 of BaTiO₃(010), with [1-10] along [100], in 90.3 Å² and 221 atoms; the film is strained by −0.1% and −1.6% in the plane and +0.9% along its normal", "values": {"electron_barrier_eV": 1.06, "hole_barrier_eV": 2.46, "work_of_separation_J_per_m2": 0.62, "shortest_distance_across_A": 2.19, "interface_dipole_eV": 0.81}, "standard_errors": {}, "definitions": {"electron_barrier_eV": "The substrate's conduction edge less the Fermi level.", "hole_barrier_eV": "The Fermi level less the substrate's valence edge.", "work_of_separation_J_per_m2": "The energy to part the interface into two relaxed slabs, with the film still strained.", "shortest_distance_across_A": "The shortest distance between an atom of the substrate and one of the film.", "interface_dipole_eV": "How far joining raises the film's levels against the substrate's, from where a common vacuum level puts them."}, "search": ["the learned potential PET-MAD, with D3's dispersion, relaxed 32 placings, and has a work of separation of 0.73 J/m² for this one", "BaTiO₃ ends, before relaxing and in one cell of its face, in O, BaTiO at 1.4 Å, O₂ at 2.8 Å (the cut goes through a plane of O₂, and leaves it partly filled, with O)", "Pt₅Se₄ ends, before relaxing and in one cell of its face, in Pt, Se₂ at 0.3 Å, Pt₃ at 1.9 Å"], "other_endings": [], "bonding": "shortest distance across 2.19 Å (Pt–O, the film's atom first); contacts within 1.17 times their covalent radii and 0.7 Å of both atoms' shortest: Pt–O 2.2 per nm² at 2.19–2.21 Å, Pt–Ba 1.1 per nm² at 3.32 Å, Se–Ba 3.3 per nm² at 3.41–3.65 Å", "structure": {"cell_A": [[7.943, 0.0, 0.0], [0.0, 11.367, 0.0], [0.0, 0.0, 50.4]], "symbols": "O Ba Ti O O O Ba Ti O O O Ba Ti O O O Ba Ti O O O Ba Ti O O O Ba Ti O O O Ba Ti O O O Ba Ti O O O Ba Ti O O O Ba Ti O O O Ba Ti O O O Ba Ti O O O Ba Ti O O O Ba Ti O O O Ba Ti O O O Ba Ti O O O Ba Ti O O O Ba Ti O O O Ba Ti O O O Ba Ti O O O Ba Ti O O O Ba Ti O O O Ba Ti O O O Ba Ti O O O Ba Ti O O O Ba Ti O O O Ba Ti O O O Ba Ti O O Pt Se Se Pt Pt Pt Se Se Pt Pt Se Se Pt Pt Pt Se Se Pt Pt Se Se Pt Pt Pt Se Se Pt Pt Se Se Pt Pt Pt Se Se Pt Pt Se Se Pt Pt Pt Se Se Pt Pt Se Se Pt Pt Pt Se Se Pt Pt Se Se Pt Pt Pt Se Se Pt Pt Se Se Pt Pt Pt Se Se Pt Pt Se Se Pt Pt Pt Se Se Pt", "substrate_atoms": 140, "positions_from_the_learned_potential_A": [[1.98, 1.42, 7.28], [0.0, 0.01, 8.34], [2.0, 2.63, 8.53], [7.94, 3.01, 8.44], [1.99, 1.51, 9.95], [1.98, 4.43, 9.83], [0.0, 2.85, 11.33], [1.99, 5.6, 11.27], [7.94, 0.06, 11.28], [1.99, 4.35, 12.69], [1.99, 1.51, 12.74], [0.0, 0.01, 14.13], [1.99, 2.78, 14.13], [0.0, 2.92, 14.13], [1.99, 1.51, 15.52], [1.99, 4.35, 15.57], [0.0, 2.85, 16.96], [1.99, 5.62, 16.96], [0.0, 0.08, 16.96], [1.99, 4.35, 18.36], [1.99, 1.51, 18.4], [0.0, 0.01, 19.8], [1.99, 2.78, 19.8], [0.0, 2.92, 19.8], [1.99, 1.53, 21.18], [1.99, 4.35, 21.29], [7.94, 2.87, 22.59], [1.91, 5.62, 22.7], [0.04, 0.07, 22.67], [1.98, 4.45, 24.16], [1.99, 1.53, 24.03], [7.93, 0.02, 25.59], [1.99, 2.72, 25.38], [7.92, 3.01, 25.41], [1.9, 1.56, 26.74], [1.98, 7.1, 7.28], [0.0, 5.69, 8.34], [2.0, 8.31, 8.53], [7.94, 8.7, 8.44], [1.99, 7.2, 9.95], [1.98, 10.12, 9.83], [0.0, 8.54, 11.33], [1.99, 11.28, 11.27], [7.94, 5.75, 11.28], [1.99, 10.04, 12.69], [1.99, 7.2, 12.74], [0.0, 5.69, 14.13], [1.99, 8.47, 14.13], [0.0, 8.6, 14.13], [1.99, 7.2, 15.52], [1.99, 10.04, 15.57], [0.0, 8.53, 16.96], [1.99, 11.31, 16.96], [0.0, 5.76, 16.96], [1.99, 10.04, 18.36], [1.99, 7.2, 18.4], [0.0, 5.69, 19.8], [1.99, 8.47, 19.8], [0.0, 8.6, 19.8], [1.99, 7.2, 21.16], [1.99, 10.03, 21.28], [7.94, 8.54, 22.59], [1.93, 11.29, 22.67], [0.03, 5.76, 22.66], [2.03, 10.13, 24.11], [2.01, 7.25, 23.91], [7.92, 5.67, 25.76], [1.98, 8.32, 25.36], [0.06, 8.71, 25.42], [2.01, 7.02, 26.52], [5.96, 1.42, 7.28], [3.97, 0.01, 8.34], [5.97, 2.63, 8.53], [3.97, 3.01, 8.44], [5.96, 1.51, 9.95], [5.95, 4.43, 9.83], [3.97, 2.85, 11.33], [5.96, 5.6, 11.27], [3.97, 0.06, 11.28], [5.96, 4.35, 12.69], [5.96, 1.51, 12.74], [3.97, 0.01, 14.13], [5.96, 2.78, 14.13], [3.97, 2.92, 14.13], [5.96, 1.51, 15.52], [5.96, 4.35, 15.57], [3.97, 2.85, 16.96], [5.96, 5.62, 16.96], [3.97, 0.08, 16.96], [5.96, 4.35, 18.36], [5.96, 1.51, 18.4], [3.97, 0.01, 19.8], [5.96, 2.78, 19.8], [3.97, 2.92, 19.8], [5.96, 1.51, 21.16], [5.96, 4.35, 21.28], [3.95, 2.88, 22.6], [5.88, 5.61, 22.67], [4.01, 0.08, 22.66], [5.95, 4.45, 24.12], [5.96, 1.55, 23.91], [3.94, 0.04, 25.65], [5.97, 2.68, 25.34], [3.94, 3.01, 25.44], [5.91, 1.45, 26.54], [5.96, 7.1, 7.28], [3.97, 5.69, 8.34], [5.97, 8.31, 8.53], [3.97, 8.7, 8.44], [5.96, 7.2, 9.95], [5.95, 10.12, 9.83], [3.97, 8.54, 11.33], [5.96, 11.28, 11.27], [3.97, 5.75, 11.28], [5.96, 10.04, 12.69], [5.96, 7.2, 12.74], [3.97, 5.69, 14.13], [5.96, 8.47, 14.13], [3.97, 8.6, 14.13], [5.96, 7.2, 15.52], [5.96, 10.04, 15.57], [3.97, 8.53, 16.96], [5.96, 11.31, 16.96], [3.97, 5.76, 16.96], [5.96, 10.04, 18.36], [5.96, 7.2, 18.4], [3.97, 5.69, 19.8], [5.96, 8.47, 19.8], [3.97, 8.6, 19.8], [5.96, 7.22, 21.18], [5.97, 10.04, 21.29], [3.97, 8.54, 22.59], [5.89, 11.31, 22.67], [4.01, 5.77, 22.66], [5.97, 10.13, 24.16], [5.97, 7.21, 24.04], [4.02, 5.69, 25.72], [5.96, 8.41, 25.35], [4.01, 8.69, 25.48], [6.09, 7.26, 26.75], [4.81, 5.77, 43.12], [7.21, 5.77, 43.11], [5.05, 9.54, 43.01], [7.45, 7.6, 41.43], [4.83, 7.72, 41.38], [2.18, 7.65, 41.45], [4.59, 5.75, 39.87], [2.44, 9.54, 39.87], [4.84, 9.57, 39.53], [6.17, 5.78, 37.83], [1.67, 7.29, 37.52], [5.37, 8.05, 37.46], [7.93, 6.39, 35.94], [4.41, 5.11, 35.92], [3.53, 7.63, 35.9], [6.09, 5.97, 34.38], [4.49, 10.51, 34.32], [5.29, 8.24, 34.01], [6.65, 4.43, 32.26], [3.68, 8.22, 32.02], [6.84, 8.16, 31.94], [3.98, 10.11, 30.5], [6.62, 6.26, 30.38], [3.99, 6.41, 30.41], [6.42, 4.39, 28.77], [4.14, 8.29, 28.8], [6.55, 8.3, 28.59], [7.46, 9.56, 43.12], [1.91, 9.56, 43.11], [7.7, 1.96, 43.01], [2.16, 0.02, 41.43], [7.47, 0.14, 41.38], [4.83, 0.07, 41.45], [7.24, 9.54, 39.87], [5.09, 1.96, 39.87], [7.48, 2.0, 39.53], [0.87, 9.57, 37.83], [4.32, 11.08, 37.52], [0.07, 0.47, 37.46], [2.63, 10.18, 35.94], [7.05, 8.9, 35.92], [6.18, 0.05, 35.9], [0.8, 9.76, 34.38], [7.14, 2.94, 34.32], [7.94, 0.66, 34.01], [1.28, 8.21, 32.29], [6.39, 0.65, 32.0], [1.59, 0.76, 31.97], [6.67, 2.52, 30.39], [1.33, 10.17, 30.47], [6.66, 10.08, 30.45], [1.03, 8.39, 28.84], [7.0, 0.54, 28.85], [1.48, 0.62, 28.65], [2.16, 1.98, 43.12], [4.56, 1.98, 43.11], [2.4, 5.75, 43.01], [4.81, 3.81, 41.43], [2.18, 3.93, 41.38], [7.48, 3.86, 41.45], [1.94, 1.96, 39.87], [7.74, 5.75, 39.87], [2.19, 5.78, 39.53], [3.52, 1.99, 37.83], [6.97, 3.5, 37.52], [2.72, 4.26, 37.46], [5.28, 2.6, 35.94], [1.76, 1.32, 35.92], [0.88, 3.84, 35.9], [3.44, 2.18, 34.38], [1.84, 6.72, 34.32], [2.64, 4.45, 34.01], [4.0, 0.66, 32.35], [1.09, 4.5, 31.91], [4.24, 4.46, 31.96], [1.31, 6.42, 30.33], [4.02, 2.49, 30.48], [1.39, 2.64, 30.36], [3.89, 0.61, 28.95], [1.64, 4.48, 28.65], [4.02, 4.46, 28.71]], "relaxed_positions_A": [[1.98, 1.42, 7.28], [0.0, 0.01, 8.34], [2.0, 2.63, 8.53], [7.94, 3.01, 8.44], [1.99, 1.51, 9.95], [1.98, 4.43, 9.83], [0.0, 2.85, 11.33], [1.99, 5.6, 11.27], [7.94, 0.06, 11.28], [1.99, 4.35, 12.69], [1.99, 1.51, 12.74], [0.0, 0.01, 14.13], [1.99, 2.78, 14.13], [0.0, 2.92, 14.13], [1.99, 1.51, 15.52], [1.99, 4.35, 15.57], [0.0, 2.85, 16.96], [1.99, 5.62, 16.96], [0.0, 0.08, 16.96], [1.99, 4.35, 18.36], [1.99, 1.51, 18.4], [0.0, 0.01, 19.8], [1.99, 2.78, 19.8], [0.0, 2.92, 19.8], [1.99, 1.52, 21.18], [1.99, 4.35, 21.28], [7.94, 2.88, 22.6], [1.92, 5.63, 22.68], [0.03, 0.08, 22.66], [1.98, 4.46, 24.15], [1.99, 1.54, 24.03], [7.93, 0.05, 25.53], [1.98, 2.72, 25.39], [7.92, 3.02, 25.4], [1.9, 1.54, 26.74], [1.98, 7.1, 7.28], [0.0, 5.69, 8.34], [2.0, 8.31, 8.53], [7.94, 8.7, 8.44], [1.99, 7.2, 9.95], [1.98, 10.12, 9.83], [0.0, 8.54, 11.33], [1.99, 11.28, 11.27], [7.94, 5.75, 11.28], [1.99, 10.04, 12.69], [1.99, 7.2, 12.74], [0.0, 5.69, 14.13], [1.99, 8.47, 14.13], [0.0, 8.6, 14.13], [1.99, 7.2, 15.52], [1.99, 10.04, 15.57], [0.0, 8.53, 16.96], [1.99, 11.31, 16.96], [0.0, 5.76, 16.96], [1.99, 10.04, 18.36], [1.99, 7.2, 18.4], [0.0, 5.69, 19.8], [1.99, 8.47, 19.8], [0.0, 8.6, 19.8], [1.99, 7.2, 21.16], [1.99, 10.04, 21.27], [7.94, 8.55, 22.6], [1.93, 11.3, 22.65], [0.03, 5.77, 22.65], [2.02, 10.14, 24.1], [2.01, 7.25, 23.9], [7.92, 5.68, 25.72], [1.98, 8.32, 25.36], [0.06, 8.72, 25.4], [2.0, 7.03, 26.52], [5.96, 1.42, 7.28], [3.97, 0.01, 8.34], [5.97, 2.63, 8.53], [3.97, 3.01, 8.44], [5.96, 1.51, 9.95], [5.95, 4.43, 9.83], [3.97, 2.85, 11.33], [5.96, 5.6, 11.27], [3.97, 0.06, 11.28], [5.96, 4.35, 12.69], [5.96, 1.51, 12.74], [3.97, 0.01, 14.13], [5.96, 2.78, 14.13], [3.97, 2.92, 14.13], [5.96, 1.51, 15.52], [5.96, 4.35, 15.57], [3.97, 2.85, 16.96], [5.96, 5.62, 16.96], [3.97, 0.08, 16.96], [5.96, 4.35, 18.36], [5.96, 1.51, 18.4], [3.97, 0.01, 19.8], [5.96, 2.78, 19.8], [3.97, 2.92, 19.8], [5.96, 1.51, 21.17], [5.96, 4.35, 21.27], [3.95, 2.88, 22.61], [5.9, 5.61, 22.66], [4.01, 0.09, 22.64], [5.95, 4.46, 24.11], [5.96, 1.55, 23.92], [3.94, 0.05, 25.61], [5.96, 2.69, 25.34], [3.94, 3.02, 25.43], [5.91, 1.46, 26.55], [5.96, 7.1, 7.28], [3.97, 5.69, 8.34], [5.97, 8.31, 8.53], [3.97, 8.7, 8.44], [5.96, 7.2, 9.95], [5.95, 10.12, 9.83], [3.97, 8.54, 11.33], [5.96, 11.28, 11.27], [3.97, 5.75, 11.28], [5.96, 10.04, 12.69], [5.96, 7.2, 12.74], [3.97, 5.69, 14.13], [5.96, 8.47, 14.13], [3.97, 8.6, 14.13], [5.96, 7.2, 15.52], [5.96, 10.04, 15.57], [3.97, 8.53, 16.96], [5.96, 11.31, 16.96], [3.97, 5.76, 16.96], [5.96, 10.04, 18.36], [5.96, 7.2, 18.4], [3.97, 5.69, 19.8], [5.96, 8.47, 19.8], [3.97, 8.6, 19.8], [5.96, 7.21, 21.18], [5.97, 10.04, 21.27], [3.97, 8.56, 22.6], [5.9, 11.32, 22.65], [4.01, 5.77, 22.65], [5.97, 10.13, 24.14], [5.97, 7.21, 24.03], [4.02, 5.72, 25.66], [5.96, 8.41, 25.36], [4.0, 8.69, 25.45], [6.09, 7.26, 26.74], [4.84, 5.75, 43.15], [7.23, 5.76, 43.14], [5.07, 9.52, 43.04], [7.48, 7.59, 41.46], [4.85, 7.7, 41.42], [2.21, 7.63, 41.49], [4.62, 5.73, 39.9], [2.47, 9.52, 39.9], [4.86, 9.56, 39.57], [6.19, 5.76, 37.87], [1.7, 7.27, 37.56], [5.39, 8.03, 37.49], [7.95, 6.37, 35.98], [4.43, 5.1, 35.95], [3.55, 7.61, 35.93], [6.12, 5.95, 34.41], [4.52, 10.5, 34.35], [5.31, 8.22, 34.04], [6.67, 4.41, 32.29], [3.71, 8.18, 32.04], [6.85, 8.13, 31.98], [3.98, 10.1, 30.52], [6.61, 6.25, 30.4], [3.99, 6.37, 30.42], [6.42, 4.39, 28.79], [4.12, 8.27, 28.81], [6.54, 8.31, 28.63], [7.48, 9.54, 43.15], [1.94, 9.54, 43.14], [7.72, 1.95, 43.04], [2.18, 0.01, 41.46], [7.5, 0.13, 41.42], [4.85, 0.05, 41.49], [7.26, 9.52, 39.9], [5.12, 1.95, 39.9], [7.51, 1.98, 39.57], [0.9, 9.55, 37.87], [4.34, 11.06, 37.56], [0.1, 0.46, 37.49], [2.66, 10.16, 35.98], [7.08, 8.89, 35.95], [6.2, 0.03, 35.93], [0.82, 9.74, 34.41], [7.16, 2.92, 34.35], [7.96, 0.64, 34.04], [1.3, 8.19, 32.31], [6.4, 0.63, 32.03], [1.6, 0.75, 32.0], [6.67, 2.51, 30.41], [1.31, 10.18, 30.51], [6.66, 10.06, 30.48], [1.04, 8.41, 28.85], [6.96, 0.51, 28.84], [1.44, 0.6, 28.66], [2.19, 1.96, 43.15], [4.58, 1.97, 43.14], [2.42, 5.74, 43.04], [4.83, 3.8, 41.46], [2.2, 3.91, 41.42], [7.5, 3.84, 41.49], [1.97, 1.94, 39.9], [7.76, 5.73, 39.9], [2.21, 5.77, 39.57], [3.54, 1.97, 37.87], [6.99, 3.48, 37.56], [2.75, 4.24, 37.49], [5.3, 2.58, 35.98], [1.78, 1.31, 35.95], [0.91, 3.82, 35.93], [3.47, 2.17, 34.41], [1.87, 6.71, 34.35], [2.67, 4.43, 34.04], [4.01, 0.63, 32.37], [1.12, 4.49, 31.92], [4.25, 4.44, 32.0], [1.31, 6.42, 30.34], [4.02, 2.49, 30.51], [1.4, 2.63, 30.36], [3.87, 0.61, 28.97], [1.63, 4.46, 28.64], [4.02, 4.43, 28.72]], "largest_force_eV_per_A": 0.053}, "notes_on_the_results": {"warnings": ["BaTiO₃'s bare levels, and so the dipole, are those of its partly filled plane, and may be far from a real surface's. So may the line-up, where the crystals hardly bond."]}, "run_times": ["structure search with the learned potential PET-MAD and D3 (221 atoms): 365 s on 16 vCPUs (Intel Xeon).", "r²SCAN+rVV10 potentials and edges of a bulk crystal in our DFT code (5 atoms): 17 s on 16 vCPUs (Intel Xeon).", "HSE06 band edges of a bulk crystal in our DFT code (5 atoms): 19 s on 16 vCPUs (Intel Xeon).", "r²SCAN+rVV10 relaxation of a slab in our DFT code, 3 runs (81 to 221 atoms): 129 to 1,916 s each on 16 vCPUs (Intel Xeon).", "r²SCAN+rVV10 single point of a slab in our DFT code (221 atoms): 660 s on 60 vCPUs (Intel Xeon).", "r²SCAN+rVV10 single point of a slab in our DFT code, 2 runs (81 to 140 atoms): 145 to 223 s each on 16 vCPUs (Intel Xeon)."]}